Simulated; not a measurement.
{"material": "P4/mcc NbTe₄(100) on R-3m Sr₂NBr(0001)", "family": "metals on semiconductors and insulators", "design": {"substrate": "Sr2NBr", "film": "NbTe4", "fit": 1}, "method": "One abrupt interface between two stoichiometric slabs in vacuum, at 0 K, with the film strained to the substrate. Indices are on the axes of each space group's standard setting. Each crystal was relaxed beforehand in r²SCAN+rVV10 in VASP. The learned potential PET-MAD ranked its faces and endings, and with D3 chose the arrangement, and but for magnetic metals and some other magnets set the film's thinning and inner displacements and each slab's far face, which DFT holds as they are. r²SCAN+rVV10 in our DFT code (PAW, 480 eV, dipole correction) relaxed up to 6 Å on each side of the interface, and the same atoms of each slab alone, for up to three pairs of endings. The values are those of the pair with the highest work of separation less the cost of its two cuts, which is the potential's less what the bare slabs gain in DFT. Band edges are those of the unstrained bulk crystals in HSE06, plus any spin–orbit shift from r²SCAN in VASP, lined up by the atoms' potentials in each slab's middle, and followed to the interface along any field there.", "check_against_measurements": {"summary": "The barriers were compared with published measurements on 249 pairs, whatever face was measured and with a pair's two barriers related by its measured gap, and were 0.45 eV off for electrons and 0.53 for holes (root mean square), with the largest misses on wide gaps. Their differences between two substrates under one metal beat predicting none, though for electrons only narrowly without the gaps of over 5 eV, but those between two metals on one substrate didn't: they were 0.44 eV off against 0.38, though 70% of those measured at 0.2 eV or more had the right sign. The works were compared with those of 62 pairs, mostly from liquid drops on ceramics or glass and then raised by 28% (the median by which the solid metals' calculated surface energies exceed their liquids' measured surface tensions), and were 0.76 J/m² too high on average, most of all on nitrides, SiC and diamond, and their differences were worse than predicting none (1.04 against 0.54 J/m²). The dipole is unchecked. Where two metals' barriers were calculated to differ by 0.65 eV or more, the measured difference was typically a third of that, so a ranking of metals is the calculation's, and may not hold in real contacts. The 25 electron barriers that were calculated at 0.6 eV or less, with 1.5 eV or more for holes, were 0.5 eV too low on average. About a fifth of the library was added after this comparison: most of its magnets, ordered alloys and semimetals, every crystal of over 24 atoms, and those with Pr, Nd or a noble gas. Eleven electron barriers with those metals, seven of them Cr's, were then 0.77 eV off, or 0.43 without Cr on BN, which was 2.2 eV too low. Three more were stopped unfinished.", "properties": {"electron barrier": {"bar": "missed, with an error in a change of substrate of 0.63 eV, against a bar of 0.40 and 1.31 for predicting no change", "least_change_taken_as_resolved": "0.65 eV"}, "hole barrier": {"bar": "missed, with an error in a change of substrate of 0.80 eV, against a bar of 0.40 and 1.71 for predicting no change", "least_change_taken_as_resolved": "0.8 eV"}}, "failed": {"a barrier's change between two metals on one substrate": "an error of 0.44 eV, against a bar of 0.40 and 0.38 for predicting no change", "work of separation": "an error in a change of 1.04 J/m², against a bar of 0.45 and 0.54 for predicting no change"}}, "known_limit": "Against measurements of liquid metals on crystals with a gap, this method's works of separation did worse than predicting no change. They are those of ideal, clean faces, and can be many times the measured ones, above all on diamond, SiC and nitrides. Our DFT code often warns that a k-mesh, which is shifted off Γ, lacks the crystal's symmetry. For 107 bulk crystals with that warning, the HSE06 gaps were within 0.1 eV of VASP's. Its effect on the slabs is untested.", "warnings": ["Nothing tests how far the two crystals would react in time, or whether this interface could be grown. Other faces, endings or oxygen contents can give very different values."], "caution": "Some of these results are doubtful; see the notes after them.", "substrate": {"formula": "Sr2NBr", "space_group": "R-3m", "lattice_lengths_A": [3.923, 3.923, 21.849], "face": "(0001)", "cells_in_the_ending": 2, "outer_planes_before_relaxing": "Br, Sr₂ at 2.3 Å", "on_the_relaxed_bare_face": "each element's outermost atom lies at a depth of 0.0 Å for Br, 2.1 Å for Sr and 3.5 Å for N", "hse06_gap_eV": 2.88, "r2scan_rvv10_gap_without_spin_orbit_coupling_eV": 2.2, "spin_orbit_coupling_included": true, "bare_ionisation_energy_eV": 5.74, "bare_electron_affinity_eV": 2.86}, "film": {"formula": "NbTe4", "space_group": "P4/mcc", "lattice_lengths_A": [6.55, 6.55, 6.895], "face": "(100)", "cells_in_the_ending": 1, "outer_planes_before_relaxing": "Te₂, Te₂ at 1.2 Å, Nb₂ at 2.1 Å", "on_the_relaxed_bare_face": "each element's outermost atom lies at a depth of 0.0 Å for Te and 2.2 Å for Nb", "note": "The lattice lengths are the unstrained crystal's, and the bare levels the strained film's.", "bare_work_function_eV": 4.87}, "fit": "3 cells of NbTe₄(100) on 10 of Sr₂NBr(0001), with [001] along [1-100], in 133.3 Å² and 180 atoms; the film is strained by −0.2% and −1.4% in the plane and +0.4% along its normal", "values": {"electron_barrier_eV": 1.77, "hole_barrier_eV": 1.11, "work_of_separation_J_per_m2": 0.16, "shortest_distance_across_A": 3.4, "interface_dipole_eV": 0.23}, "standard_errors": {}, "definitions": {"electron_barrier_eV": "The substrate's conduction edge less the Fermi level.", "hole_barrier_eV": "The Fermi level less the substrate's valence edge.", "work_of_separation_J_per_m2": "The energy to part the interface into two relaxed slabs, with the film still strained.", "shortest_distance_across_A": "The shortest distance between an atom of the substrate and one of the film.", "interface_dipole_eV": "How far joining raises the film's levels against the substrate's, from where a common vacuum level puts them."}, "search": ["the learned potential PET-MAD, with D3's dispersion, relaxed 32 placings, and has a work of separation of 0.13 J/m² for this one", "Sr₂NBr(0001) is made neutral by a partly filled outer plane, and ends, before relaxing and in 2 cells of its face, in Br, Sr₂ at 2.3 Å", "NbTe₄ ends, before relaxing and in one cell of its face, in Te₂, Te₂ at 1.2 Å, Nb₂ at 2.1 Å"], "other_endings": [], "bonding": "shortest distance across 3.40 Å (Te–Br, the film's atom first); contacts within 1.17 times their covalent radii and 0.7 Å of both atoms' shortest: none", "structure": {"cell_A": [[-5.885, -3.397, 0.0], [9.808, -16.987, 0.0], [0.0, 0.0, 50.4]], "symbols": "Br Sr Sr N N Sr Sr Br Br Sr Sr N N Sr Sr Br Br Sr Sr N N Sr Sr Br Br Sr Sr N N Sr Sr Br Br Sr Sr N N Sr Sr Br Br Sr Sr N N Sr Sr Br Br Sr Sr N N Sr Sr Br Br Sr Sr N N Sr Sr Br Br Sr Sr N N Sr Sr Br Br Sr Sr N N Sr Sr Br Br Sr Sr N N Sr Sr Br Br Sr Sr N N Sr Sr Br Br Sr Sr N N Sr Sr Br Br Sr Sr N N Sr Sr Br Br Sr Sr N N Sr Sr Br Te Te Te Te Nb Nb Te Te Te Te Te Te Te Te Nb Nb Te Te Te Te Te Te Te Te Nb Nb Te Te Te Te Te Te Te Te Nb Nb Te Te Te Te Te Te Te Te Nb Nb Te Te Te Te Te Te Te Te Nb Nb Te Te Te Te", "substrate_atoms": 120, "positions_from_the_learned_potential_A": [[5.84, -12.48, 7.68], [3.97, -13.57, 9.86], [5.83, -10.23, 9.78], [3.91, -11.33, 11.19], [1.98, -14.71, 11.15], [1.95, -12.47, 12.47], [5.9, -12.45, 12.49], [-0.0, -13.59, 14.79], [3.92, -13.59, 14.79], [3.92, -11.32, 17.1], [1.96, -14.72, 17.1], [5.88, -12.46, 18.43], [1.96, -12.46, 18.43], [3.92, -13.59, 19.77], [-0.0, -13.59, 19.77], [1.96, -14.72, 22.08], [3.92, -11.32, 22.08], [5.88, -12.48, 24.37], [1.98, -12.47, 24.36], [1.97, -16.98, 25.69], [3.9, -13.61, 25.7], [5.94, -14.7, 27.11], [1.92, -14.75, 27.03], [5.8, -12.42, 29.1], [3.88, -9.09, 7.68], [2.01, -10.17, 9.86], [3.86, -6.83, 9.78], [1.94, -7.94, 11.19], [0.01, -11.32, 11.15], [-0.02, -9.07, 12.47], [3.94, -9.05, 12.49], [-1.96, -10.19, 14.79], [1.96, -10.19, 14.79], [1.96, -7.93, 17.1], [-0.0, -11.32, 17.1], [3.92, -9.06, 18.43], [-0.0, -9.06, 18.43], [1.96, -10.19, 19.77], [-1.96, -10.19, 19.77], [-0.0, -11.32, 22.08], [1.96, -7.93, 22.08], [3.91, -9.06, 24.35], [0.01, -9.03, 24.39], [0.03, -13.58, 25.63], [1.95, -10.18, 25.68], [3.97, -11.29, 27.01], [0.0, -11.33, 26.95], [4.14, -9.03, 29.04], [1.91, -5.69, 7.68], [0.05, -6.77, 9.86], [1.9, -3.43, 9.78], [-0.02, -4.54, 11.19], [-1.95, -7.92, 11.15], [-1.98, -5.67, 12.47], [1.98, -5.65, 12.49], [-3.92, -6.79, 14.79], [-0.0, -6.79, 14.79], [-0.0, -4.53, 17.1], [-1.96, -7.93, 17.1], [1.96, -5.66, 18.43], [-1.96, -5.66, 18.43], [-0.0, -6.79, 19.77], [-3.92, -6.79, 19.77], [-1.96, -7.93, 22.08], [-0.0, -4.53, 22.08], [1.94, -5.67, 24.39], [-1.98, -5.67, 24.42], [-1.95, -10.17, 25.68], [-0.03, -6.82, 25.74], [2.03, -7.91, 27.1], [-2.01, -7.98, 27.05], [1.95, -5.65, 29.21], [-0.05, -2.29, 7.68], [-1.92, -3.37, 9.86], [-0.06, -0.03, 9.78], [7.83, -18.13, 11.19], [-3.91, -4.52, 11.15], [-3.94, -2.28, 12.47], [0.02, -2.26, 12.49], [-5.88, -3.4, 14.79], [-1.96, -3.4, 14.79], [-1.96, -1.13, 17.1], [-3.92, -4.53, 17.1], [-0.0, -2.26, 18.43], [-3.92, -2.26, 18.43], [-1.96, -3.4, 19.77], [-5.88, -3.4, 19.77], [-3.92, -4.53, 22.08], [-1.96, -1.13, 22.08], [-0.03, -2.29, 24.4], [-3.92, -2.29, 24.4], [1.96, -3.39, 25.73], [-2.02, -3.43, 25.73], [0.03, -4.54, 27.09], [-4.0, -4.57, 27.09], [-0.18, -2.34, 29.17], [7.8, -15.88, 7.68], [5.93, -16.96, 9.86], [7.79, -13.62, 9.78], [5.87, -14.73, 11.19], [3.94, -18.11, 11.15], [3.91, -15.87, 12.47], [7.86, -15.85, 12.49], [1.96, -16.99, 14.79], [5.88, -16.99, 14.79], [5.88, -14.72, 17.1], [3.92, -18.12, 17.1], [7.85, -15.85, 18.43], [3.92, -15.85, 18.43], [5.88, -16.99, 19.77], [1.96, -16.99, 19.77], [3.92, -18.12, 22.08], [5.88, -14.72, 22.08], [7.82, -15.87, 24.37], [3.93, -15.84, 24.4], [0.0, -0.01, 25.69], [5.86, -17.0, 25.72], [7.86, -18.08, 27.07], [3.88, -18.14, 27.0], [7.98, -15.83, 29.17], [1.86, -8.02, 42.72], [-3.72, -5.16, 42.71], [-0.06, -4.71, 41.62], [-1.8, -8.47, 41.62], [0.38, -2.06, 40.49], [-2.56, -3.76, 40.49], [1.1, -6.71, 39.62], [-2.95, -6.48, 39.62], [-0.58, -3.8, 38.37], [-1.28, -9.38, 38.37], [1.66, -7.77, 36.25], [-3.51, -5.4, 36.27], [-0.0, -4.68, 34.77], [-1.87, -8.47, 34.96], [0.42, -1.89, 34.17], [-2.61, -3.63, 34.18], [1.22, -7.05, 32.86], [-3.0, -6.29, 33.05], [-0.52, -3.76, 32.22], [-1.08, -9.83, 31.91], [5.13, -13.69, 42.72], [-0.45, -10.82, 42.71], [3.21, -10.37, 41.62], [1.47, -14.13, 41.62], [3.65, -7.72, 40.49], [0.71, -9.42, 40.49], [4.37, -12.37, 39.62], [0.31, -12.14, 39.62], [2.69, -9.47, 38.37], [1.99, -15.05, 38.37], [4.97, -13.42, 36.26], [-0.3, -11.2, 36.32], [3.26, -10.56, 35.06], [1.42, -14.1, 35.01], [3.66, -7.84, 34.15], [0.68, -9.56, 34.17], [4.4, -12.46, 33.02], [0.28, -12.2, 33.04], [2.48, -9.31, 31.96], [2.21, -15.39, 31.89], [-1.41, -2.36, 42.72], [2.82, -16.49, 42.71], [6.48, -16.03, 41.62], [4.73, -19.8, 41.62], [6.92, -13.38, 40.49], [3.98, -15.08, 40.49], [7.64, -18.03, 39.62], [3.58, -17.8, 39.62], [5.96, -15.13, 38.37], [-4.55, -3.72, 38.37], [-1.56, -1.98, 36.33], [3.0, -16.8, 36.29], [6.55, -16.12, 35.05], [4.68, -19.59, 35.06], [6.93, -13.4, 34.12], [3.97, -15.11, 34.14], [7.65, -17.93, 33.11], [3.54, -17.73, 32.99], [5.75, -14.83, 31.94], [-4.29, -3.94, 31.89]], "relaxed_positions_A": [[5.84, -12.48, 7.68], [3.97, -13.57, 9.86], [5.83, -10.23, 9.78], [3.91, -11.33, 11.19], [1.98, -14.71, 11.15], [1.95, -12.47, 12.47], [5.9, -12.45, 12.49], [0.0, -13.59, 14.79], [3.92, -13.59, 14.79], [3.92, -11.32, 17.1], [1.96, -14.72, 17.1], [5.88, -12.46, 18.43], [1.96, -12.46, 18.43], [3.92, -13.59, 19.77], [0.0, -13.59, 19.77], [1.96, -14.72, 22.08], [3.92, -11.32, 22.08], [5.89, -12.47, 24.36], [1.99, -12.46, 24.36], [1.97, -16.98, 25.69], [3.91, -13.61, 25.7], [5.94, -14.7, 27.09], [1.92, -14.74, 27.01], [5.81, -12.43, 29.1], [3.88, -9.09, 7.68], [2.01, -10.17, 9.86], [3.86, -6.83, 9.78], [1.94, -7.94, 11.19], [0.01, -11.32, 11.15], [-0.02, -9.07, 12.47], [3.94, -9.05, 12.49], [-1.96, -10.19, 14.79], [1.96, -10.19, 14.79], [1.96, -7.93, 17.1], [0.0, -11.32, 17.1], [3.92, -9.06, 18.43], [0.0, -9.06, 18.43], [1.96, -10.19, 19.77], [-1.96, -10.19, 19.77], [0.0, -11.32, 22.08], [1.96, -7.93, 22.08], [3.92, -9.05, 24.35], [0.01, -9.03, 24.38], [0.03, -13.58, 25.64], [1.97, -10.18, 25.69], [3.98, -11.29, 27.01], [0.0, -11.33, 26.94], [4.13, -9.02, 29.05], [1.91, -5.69, 7.68], [0.05, -6.77, 9.86], [1.9, -3.43, 9.78], [-0.02, -4.54, 11.19], [-1.95, -7.92, 11.15], [-1.98, -5.67, 12.47], [1.98, -5.65, 12.49], [-3.92, -6.79, 14.79], [0.0, -6.79, 14.79], [0.0, -4.53, 17.1], [-1.96, -7.93, 17.1], [1.96, -5.66, 18.43], [-1.96, -5.66, 18.43], [0.0, -6.79, 19.77], [-3.92, -6.79, 19.77], [-1.96, -7.93, 22.08], [0.0, -4.53, 22.08], [1.95, -5.67, 24.38], [-1.97, -5.66, 24.41], [-1.95, -10.17, 25.68], [-0.02, -6.81, 25.73], [2.03, -7.9, 27.08], [-2.01, -7.97, 27.03], [1.96, -5.65, 29.2], [-0.05, -2.29, 7.68], [-1.92, -3.37, 9.86], [-0.06, -0.03, 9.78], [7.83, -18.13, 11.19], [-3.91, -4.52, 11.15], [-3.94, -2.28, 12.47], [0.02, -2.26, 12.49], [-5.88, -3.4, 14.79], [-1.96, -3.4, 14.79], [-1.96, -1.13, 17.1], [-3.92, -4.53, 17.1], [0.0, -2.26, 18.43], [-3.92, -2.26, 18.43], [-1.96, -3.4, 19.77], [-5.88, -3.4, 19.77], [-3.92, -4.53, 22.08], [-1.96, -1.13, 22.08], [-0.02, -2.28, 24.39], [-3.92, -2.28, 24.39], [1.96, -3.39, 25.72], [-2.01, -3.42, 25.72], [0.03, -4.53, 27.08], [-4.0, -4.56, 27.05], [-0.15, -2.33, 29.16], [7.8, -15.88, 7.68], [5.93, -16.96, 9.86], [7.79, -13.62, 9.78], [5.87, -14.73, 11.19], [3.94, -18.11, 11.15], [3.91, -15.87, 12.47], [7.86, -15.85, 12.49], [1.96, -16.99, 14.79], [5.88, -16.99, 14.79], [5.88, -14.72, 17.1], [3.92, -18.12, 17.1], [7.85, -15.85, 18.43], [3.92, -15.85, 18.43], [5.88, -16.99, 19.77], [1.96, -16.99, 19.77], [3.92, -18.12, 22.08], [5.88, -14.72, 22.08], [7.83, -15.86, 24.37], [3.94, -15.85, 24.39], [0.0, -0.01, 25.7], [5.87, -17.0, 25.72], [7.86, -18.08, 27.06], [3.88, -18.14, 27.0], [7.97, -15.84, 29.17], [1.87, -8.03, 42.74], [-3.71, -5.16, 42.74], [-0.05, -4.71, 41.65], [-1.79, -8.48, 41.65], [0.39, -2.06, 40.52], [-2.55, -3.76, 40.52], [1.11, -6.71, 39.64], [-2.94, -6.48, 39.65], [-0.57, -3.81, 38.4], [-1.27, -9.39, 38.4], [1.66, -7.78, 36.26], [-3.53, -5.4, 36.28], [-0.0, -4.7, 34.84], [-1.9, -8.43, 35.0], [0.41, -1.91, 34.17], [-2.6, -3.66, 34.2], [1.2, -7.03, 32.87], [-2.99, -6.32, 33.05], [-0.53, -3.77, 32.26], [-1.09, -9.81, 31.93], [5.14, -13.69, 42.74], [-0.44, -10.83, 42.74], [3.22, -10.37, 41.65], [1.48, -14.14, 41.65], [3.66, -7.72, 40.52], [0.72, -9.43, 40.52], [4.38, -12.37, 39.64], [0.32, -12.15, 39.65], [2.7, -9.47, 38.4], [2.0, -15.05, 38.4], [4.98, -13.42, 36.28], [-0.32, -11.18, 36.32], [3.26, -10.54, 35.07], [1.41, -14.08, 35.04], [3.65, -7.83, 34.13], [0.67, -9.54, 34.18], [4.4, -12.46, 33.05], [0.28, -12.2, 33.05], [2.46, -9.32, 31.99], [2.21, -15.37, 31.89], [-1.4, -2.37, 42.74], [2.83, -16.49, 42.74], [6.49, -16.03, 41.65], [4.74, -19.8, 41.65], [6.93, -13.39, 40.52], [3.99, -15.09, 40.52], [7.65, -18.04, 39.64], [3.59, -17.81, 39.65], [5.97, -15.13, 38.4], [-4.54, -3.73, 38.4], [-1.55, -2.0, 36.35], [2.98, -16.78, 36.29], [6.55, -16.12, 35.05], [4.67, -19.59, 35.07], [6.93, -13.4, 34.11], [3.97, -15.11, 34.15], [7.66, -17.96, 33.12], [3.56, -17.74, 33.03], [5.75, -14.85, 31.95], [-4.31, -3.93, 31.92]], "largest_force_eV_per_A": 0.063}, "notes_on_the_results": {"warnings": ["Sr₂NBr's bare levels, and so the dipole, are those of its partly filled plane, and may be far from a real surface's. So may the line-up, where the crystals hardly bond."]}, "run_times": ["structure search with the learned potential PET-MAD and D3 (180 atoms): 288 s on 16 vCPUs (AMD EPYC).", "r²SCAN+rVV10 potentials and edges of a bulk crystal in our DFT code (4 atoms): 6 s on 16 vCPUs (Intel Xeon).", "HSE06 band edges of a bulk crystal in our DFT code (4 atoms): 7 s on 16 vCPUs (AMD EPYC).", "r²SCAN+rVV10 relaxation of a slab in our DFT code, 3 runs (60 to 180 atoms): 88 to 1,061 s each on 16 vCPUs (AMD EPYC).", "r²SCAN+rVV10 single point of a slab in our DFT code (180 atoms): 560 s on 60 vCPUs (Intel Xeon).", "r²SCAN+rVV10 single point of a slab in our DFT code, 2 runs (60 to 120 atoms): 62 to 224 s each on 16 vCPUs (AMD EPYC)."]}